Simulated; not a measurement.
{"formula": "Ni6BP2", "space_group": "P-62m", "property": "Bader charges", "method": {"name": "r²SCAN, with Bader's analysis of the density", "program": "our DFT code", "known_error": "In our tests on over 100 crystals, our DFT code's and VASP's mean charges of an element differed by 0.01 e in the median, and by about 0.3 e at most, in perchlorates, where our DFT code's match a calculation with all the electrons."}, "notes": ["Sites are numbered by element in the order of the structure's list, and are given only where an element's atoms differ by 0.05 e or more.", "A Bader charge is not an oxidation state: in a salt it's usually smaller, and in an alloy it also counts how the atoms share the space.", "Our own script averages the atoms' charges, and gives any maximum of the density on a bond between two like atoms of a non-metal or metalloid to those atoms.", "Electrons between the atoms, as in an electride, count as an atom's unless the density has a maximum there."], "values": {"mean_charges_e": {"Ni": 0.18, "B": -0.3, "P": -0.39}, "charges_of_unlike_sites_e": {"Ni1": 0.27, "Ni2": 0.09}, "mean_basin_volumes_Å3": {"Ni": 9.5, "B": 7.7, "P": 12.4}}, "structure": {"cell": {"a": 5.755, "c": 3.131}, "sites": [["Ni", "3f", 0.3902, 0, 0], ["Ni", "3g", 0.7495, 0, 0.5], ["B", "1a", 0, 0, 0], ["P", "2d", "1/3", "2/3", 0.5]], "relaxed_in": "r²SCAN", "starting_structure": "a guess, made by putting other elements into another crystal's structure, and relaxing or resizing it with learned potentials"}, "ground_state": {"method": "r²SCAN", "program": "our DFT code", "energy_above_hull_meV_per_atom": 0, "magnetic_order": "none"}, "run_times": {"this_property": ["Our DFT code, r²SCAN single point with Bader charges (9 atoms, 1,296 k-points): 43 s on 4 vCPUs (AMD EPYC)."]}}